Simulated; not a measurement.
{"material": "a (001) superlattice of perovskite SrTiO₃ and LaScO₃, with 1 and 1 planes of cations in turn, stress-free", "wanted": "its energy against competing phases", "series": ["a (001) superlattice of perovskite SrTiO₃ and another oxide, with 1 and 1 planes of cations in turn, stress-free: that oxide changes", "a (hkl) superlattice of perovskite SrTiO₃ and LaScO₃, with 1 and 1 planes of cations in turn, stress-free: the layers' plane changes"], "method": "Plane-wave PAW DFT in VASP 6.6.1 (a patched build, r10), at 0 K and without spin, in a neutral periodic cell, Sr₄La₄Ti₄Sc₄O₂₄. It has a cutoff of 600 eV, mostly the GW potentials, a correction for Pulay stress, and 8 k-points, moved a quarter of a step off Γ. The learned potential PET-MAD searched for distortions from 34 shaken starts, and PBEsol relaxed its lowest 3 minima and went on from the lowest. Each functional relaxed the atoms and the lattice itself, and went on downhill wherever a vibration at Γ was unstable, alone or with a strain, whose stiffness was taken from the learned potential. So only distortions with this cell's period were tried. Each other phase has its own search and relaxations, in a cell and on a k-mesh of its own. HSE06's energies are for the r²SCAN+rVV10 structures, as PBEsol's on a fine k-mesh plus the hybrid's change from it on a coarse one.", "definitions": "A formula unit is that of the undoped host, SrTiO₃, with its share of any added or missing atoms. Energies have no zero-point or thermal part, and no surfaces. A cell's framework is the bonds of the cations on Ti's sites, up to 1.3 times each one's mean length. The cell counts as its phase while it keeps most of the ideal framework's bonds, gains few others, and keeps roughly its shape, so it may be tilted, distorted, or rebuilt around a dopant. Coordinations are Hoppe's effective ones. Other compounds of these elements, which weren't tried, may lie lower.", "known_errors": ["These energies have no check against measurements for such oxides.", "No superlattice has a check against measurements.", "In four cases, finer k-meshes moved these energies by up to 1.5 meV per formula unit (6% of that difference), and HSE06's by up to 4 meV (1% of that one).", "The learned potential slightly favours polar forms. Of the first 135 cells that were searched again from another seed, two ended lower, by 1 and 4 meV per formula unit. "], "a_formula_unit_could_split_into": {"perovskite SrTiO₃": 0.5, "perovskite LaScO₃": 0.5}, "its energy over the compounds into which it could split, in meV per formula unit": {"r²SCAN+rVV10": 92.9, "PBEsol": 80.9, "LDA": 87.3, "HSE06": 91.2, "methods_agree_on_the_sign": "yes"}, "each_phase_in_r²SCAN+rVV10": {"perovskite": {"space_group": "Pc", "a_b_c_A": [3.982, 3.982, 3.97], "volume_per_formula_unit_A3": 62.96, "mean_bond_A_and_coordination": {"Sr": [2.702, 8.7], "La": [2.569, 7.9], "Ti": [1.948, 5.5], "Sc": [2.071, 5.9]}, "framework's_bonds": {"ideal": 48, "lost": 0, "new": 0}, "largest_shift_from_an_ideal_site_A": 0.52, "HSE06_gap_eV": 3.8}, "perovskite SrTiO₃": {"space_group": "Cc", "a_b_c_A": [3.899, 3.899, 3.894], "volume_per_formula_unit_A3": 59.2, "mean_bond_A_and_coordination": {"Sr": [2.743, 11.7], "Ti": [1.949, 5.9]}, "framework's_bonds": {"ideal": 24, "lost": 0, "new": 0}, "largest_shift_from_an_ideal_site_A": 0.13, "HSE06_gap_eV": 3.49}, "perovskite LaScO₃": {"space_group": "Pnma", "a_b_c_A": [4.045, 4.045, 4.036], "volume_per_formula_unit_A3": 66.01, "mean_bond_A_and_coordination": {"La": [2.518, 6.6], "Sc": [2.098, 6.0]}, "framework's_bonds": {"ideal": 24, "lost": 0, "new": 0}, "largest_shift_from_an_ideal_site_A": 0.58, "HSE06_gap_eV": 5.87}}, "run_times": ["a search with the learned potential PET-MAD, 3 runs (20 to 40 atoms): 70 to 157 s each on 16 vCPUs (AMD EPYC).", "PBEsol relaxation in VASP, 4 runs (40 atoms): 381 to 478 s each on 32 vCPUs (AMD EPYC).", "PBEsol forces on displaced atoms in VASP, 4 runs (40 atoms): 1,888 to 2,074 s each on 32 vCPUs (AMD EPYC, Intel Xeon).", "r²SCAN+rVV10 relaxation in VASP, 2 runs (40 atoms): 1,128 to 1,381 s each on 32 vCPUs (AMD EPYC).", "PBEsol permittivity and Born charges by perturbation theory in VASP, 2 runs (40 atoms): 3,344 to 3,866 s each on 32 vCPUs (AMD EPYC, Intel Xeon).", "r²SCAN+rVV10 forces on displaced atoms in VASP, 4 runs (40 atoms): 932 to 1,485 s each on 32 vCPUs (AMD EPYC, Intel Xeon).", "r²SCAN+rVV10 relaxation under constant forces in VASP, 2 runs (40 atoms): 1,447 to 1,626 s each on 32 vCPUs (AMD EPYC).", "r²SCAN+rVV10 levels on a fine mesh in VASP (40 atoms): 1,290 s on 32 vCPUs (AMD EPYC).", "PBEsol relaxation under constant forces in VASP, 2 runs (40 atoms): 241 to 466 s each on 32 vCPUs (AMD EPYC, Intel Xeon).", "PBEsol levels on a fine mesh in VASP, 2 runs (40 atoms): 381 to 1,040 s each on 32 vCPUs (AMD EPYC, Intel Xeon).", "LDA relaxation in VASP (40 atoms): 458 s on 32 vCPUs (AMD EPYC).", "LDA forces on displaced atoms in VASP (40 atoms): 1,161 s on 32 vCPUs (Intel Xeon).", "LDA permittivity and Born charges by perturbation theory in VASP (40 atoms): 2,859 s on 32 vCPUs (Intel Xeon).", "LDA relaxation under constant forces in VASP, 2 runs (40 atoms): 280 to 408 s each on 32 vCPUs (AMD EPYC, Intel Xeon).", "LDA levels on a fine mesh in VASP (40 atoms): 449 s on 32 vCPUs (Intel Xeon).", "HSE06 single point in VASP, 3 runs (20 to 40 atoms): 371 to 898 s each on 32 vCPUs (AMD EPYC).", "dielectric-dependent hybrid single point in VASP (40 atoms): 976 s on 32 vCPUs (AMD EPYC).", "PBEsol relaxation in VASP, 4 runs (20 atoms): 125 to 726 s each on 16 vCPUs (AMD EPYC).", "PBEsol forces on displaced atoms in VASP, 4 runs (20 atoms): 819 to 1,289 s each on 16 vCPUs (AMD EPYC).", "r²SCAN+rVV10 relaxation in VASP, 3 runs (20 atoms): 293 to 1,237 s each on 16 vCPUs (AMD EPYC, Intel Xeon).", "PBEsol permittivity and Born charges by perturbation theory in VASP, 2 runs (20 atoms): 1,308 to 2,696 s each on 16 vCPUs (AMD EPYC).", "r²SCAN+rVV10 forces on displaced atoms in VASP, 5 runs (20 atoms): 593 to 1,093 s each on 16 vCPUs (AMD EPYC, Intel Xeon).", "LDA relaxation in VASP, 2 runs (20 atoms): 294 to 856 s each on 16 vCPUs (AMD EPYC).", "LDA forces on displaced atoms in VASP, 3 runs (20 atoms): 135 to 513 s each on 16 vCPUs (AMD EPYC).", "PBEsol levels on a fine mesh in VASP, 2 runs (20 atoms): 169 to 176 s each on 16 vCPUs (AMD EPYC)."]}